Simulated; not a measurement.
{"material": "Pnma SnSe(100) on P3₁21 Te(10-10)", "family": "junctions of semiconductors and insulators", "design": {"substrate": "Te", "film": "SnSe", "fit": 1}, "method": "One abrupt interface between two stoichiometric slabs in vacuum, at 0 K, with the film strained to the substrate. Indices are on the axes of each space group's standard setting. Each crystal was relaxed beforehand in r²SCAN+rVV10 in VASP. The learned potential PET-MAD ranked its faces and endings, and with D3 chose the arrangement, and but for magnetic metals and some other magnets set the film's thinning and inner displacements and each slab's far face, which DFT holds as they are. r²SCAN+rVV10 in our DFT code (PAW, 480 eV, dipole correction) relaxed up to 6 Å on each side of the interface, and the same atoms of each slab alone, for up to three pairs of endings. The values are those of the pair with the highest work of separation less the cost of its two cuts, which is the potential's less what the bare slabs gain in DFT. Band edges are those of the unstrained bulk crystals in HSE06, plus any spin–orbit shift from r²SCAN in VASP, lined up by the atoms' potentials in each slab's middle, and followed to the interface along any field there.", "check_against_measurements": {"summary": "The valence offsets were compared with published measurements on 103 pairs, whatever face was measured, and the conduction offsets on 40, many of them derived from measured gaps. They were 0.91 and 0.93 eV off (root mean square). Half of the valence offsets were within 0.38 eV, but 19 missed by over 1 eV, and the worst by 3.9 eV. Sorted afterwards, those with a face that is said to be made neutral by a partly filled plane, or with a warning of a field, did no better than predicting no change, and those with a gap of over 6 eV were about 1.2 eV off. The work and the dipole are unchecked. About a fifth of the library was added after this comparison: most of its magnets, ordered alloys and semimetals, every crystal of over 24 atoms, and those with Pr, Nd or a noble gas.", "properties": {"valence offset": {"bar": "missed, with a mean error in a change of 0.92 eV, against a bar of 0.35 and 1.76 for predicting no change", "least_change_taken_as_resolved": "0.95 eV"}, "conduction offset": {"bar": "missed, with a mean error in a change of 0.70 eV, against a bar of 0.35 and 1.42 for predicting no change", "least_change_taken_as_resolved": "0.95 eV"}}}, "warnings": ["Nothing tests how far the two crystals would react in time, or whether this interface could be grown. Other faces, endings or oxygen contents can give very different values."], "substrate": {"formula": "Te", "space_group": "P3_121", "lattice_lengths_A": [4.467, 4.467, 5.95], "face": "(10-10)", "cells_in_the_ending": 1, "outer_planes_before_relaxing": "Te, Te at 1.0 Å, Te at 2.1 Å", "hse06_gap_eV": 0.41, "r2scan_rvv10_gap_without_spin_orbit_coupling_eV": 0.34, "spin_orbit_coupling_included": true, "bare_ionisation_energy_eV": 4.7, "bare_electron_affinity_eV": 4.29}, "film": {"formula": "SnSe", "space_group": "Pnma", "lattice_lengths_A": [11.486, 4.112, 4.608], "face": "(100)", "cells_in_the_ending": 1, "outer_planes_before_relaxing": "Sn, Se at 0.3 Å, Se at 2.7 Å", "on_the_relaxed_bare_face": "each element's outermost atom lies at a depth of 0.0 Å for Sn and 0.3 Å for Se", "note": "The lattice lengths are the unstrained crystal's, and the bare levels the strained film's.", "hse06_gap_eV": 0.98, "r2scan_rvv10_gap_without_spin_orbit_coupling_eV": 0.84, "spin_orbit_coupling_included": true, "bare_ionisation_energy_eV": 4.63, "bare_electron_affinity_eV": 3.65}, "fit": "3 cells of SnSe(100) on 2 of Te(10-10), with [001] along [1-210], in 53.2 Å² and 84 atoms; the film is strained by −3.1% and −3.5% in the plane and +1.8% along its normal", "values": {"valence_offset_eV": 0.01, "conduction_offset_eV": 0.58, "work_of_separation_J_per_m2": 0.35, "shortest_distance_across_A": 3.38, "interface_dipole_eV": -0.06, "alignment": "between types I and II, as the two valence edges are nearly level"}, "standard_errors": {}, "definitions": {"valence_offset_eV": "The film's valence edge less the substrate's.", "conduction_offset_eV": "The film's conduction edge less the substrate's.", "work_of_separation_J_per_m2": "The energy to part the interface into two relaxed slabs, with the film still strained.", "shortest_distance_across_A": "The shortest distance between an atom of the substrate and one of the film.", "interface_dipole_eV": "How far joining raises the film's levels against the substrate's, from where a common vacuum level puts them."}, "search": ["the learned potential PET-MAD, with D3's dispersion, relaxed 32 placings, and has a work of separation of 0.36 J/m² for this one", "Te ends, before relaxing and in one cell of its face, in Te, Te at 1.0 Å, Te at 2.1 Å", "SnSe ends, before relaxing and in one cell of its face, in Sn, Se at 0.3 Å, Se at 2.7 Å"], "other_endings": [], "bonding": "shortest distance across 3.38 Å (Se–Te, the film's atom first); contacts within 1.17 times their covalent radii and 0.7 Å of both atoms' shortest: none", "structure": {"cell_A": [[4.467, 0.0, 0.0], [0.0, 11.901, 0.0], [0.0, 0.0, 60.48]], "symbols": "Te Te Te Te Te Te Te Te Te Te Te Te Te Te Te Te Te Te Te Te Te Te Te Te Te Te Te Te Te Te Te Te Te Te Te Te Sn Se Se Sn Sn Se Se Sn Sn Se Se Sn Sn Se Se Sn Sn Se Se Sn Sn Se Se Sn Sn Se Se Sn Sn Se Se Sn Sn Se Se Sn Sn Se Se Sn Sn Se Se Sn Sn Se Se Sn", "substrate_atoms": 36, "positions_from_the_learned_potential_A": [[2.75, 11.79, 7.73], [1.07, 1.9, 8.64], [2.82, 3.88, 9.75], [0.57, 11.89, 11.65], [3.28, 1.98, 12.66], [0.59, 3.97, 13.69], [2.83, 0.0, 15.51], [1.05, 1.98, 16.53], [2.83, 3.97, 17.56], [0.59, 0.0, 19.37], [3.28, 1.98, 20.4], [0.59, 3.97, 21.43], [2.83, 0.0, 23.24], [1.05, 1.98, 24.27], [2.81, 3.97, 25.29], [0.6, 0.1, 27.23], [3.38, 2.1, 28.34], [0.58, 4.18, 29.22], [2.75, 5.84, 7.73], [1.07, 7.85, 8.64], [2.82, 9.83, 9.75], [0.57, 5.94, 11.65], [3.28, 7.93, 12.66], [0.59, 9.92, 13.69], [2.83, 5.95, 15.51], [1.05, 7.93, 16.53], [2.83, 9.92, 17.56], [0.59, 5.95, 19.37], [3.28, 7.93, 20.4], [0.59, 9.92, 21.43], [2.83, 5.95, 23.24], [1.05, 7.93, 24.27], [2.8, 9.94, 25.29], [0.58, 6.03, 27.1], [3.26, 7.96, 28.21], [0.51, 9.95, 29.19], [2.12, 11.57, 52.75], [0.22, 9.58, 52.43], [2.45, 11.57, 50.02], [4.32, 9.58, 49.71], [0.77, 11.56, 46.93], [2.62, 9.59, 46.57], [0.39, 11.57, 44.17], [3.0, 9.57, 43.81], [2.01, 11.56, 41.08], [0.16, 9.57, 40.72], [2.39, 11.56, 38.33], [4.24, 9.58, 37.97], [0.72, 11.55, 35.24], [2.59, 9.57, 34.88], [0.37, 11.57, 32.53], [2.95, 9.6, 32.11], [2.12, 3.63, 52.75], [0.22, 1.65, 52.43], [2.45, 3.63, 50.02], [4.32, 1.65, 49.71], [0.77, 3.62, 46.93], [2.62, 1.65, 46.57], [0.39, 3.64, 44.17], [3.0, 1.64, 43.81], [2.01, 3.63, 41.08], [0.16, 1.64, 40.72], [2.39, 3.62, 38.33], [4.24, 1.65, 37.97], [0.73, 3.64, 35.26], [2.59, 1.64, 34.94], [0.35, 3.58, 32.55], [2.9, 1.63, 32.17], [2.12, 7.6, 52.75], [0.22, 5.62, 52.43], [2.45, 7.6, 50.02], [4.32, 5.62, 49.71], [0.77, 7.59, 46.93], [2.62, 5.62, 46.57], [0.39, 7.6, 44.17], [3.0, 5.61, 43.81], [2.01, 7.6, 41.08], [0.16, 5.61, 40.72], [2.39, 7.59, 38.33], [4.24, 5.62, 37.97], [0.71, 7.58, 35.12], [2.59, 5.61, 34.82], [0.37, 7.59, 32.37], [2.97, 5.58, 32.04]], "relaxed_positions_A": [[2.75, 11.79, 7.73], [1.07, 1.9, 8.64], [2.82, 3.88, 9.75], [0.57, 11.89, 11.65], [3.28, 1.98, 12.66], [0.59, 3.97, 13.69], [2.83, 0.0, 15.51], [1.05, 1.98, 16.53], [2.83, 3.97, 17.56], [0.59, 0.0, 19.37], [3.28, 1.98, 20.4], [0.59, 3.97, 21.43], [2.83, 0.0, 23.24], [1.05, 1.98, 24.27], [2.82, 3.97, 25.29], [0.61, 0.06, 27.22], [3.36, 2.07, 28.3], [0.59, 4.13, 29.21], [2.75, 5.84, 7.73], [1.07, 7.85, 8.64], [2.82, 9.83, 9.75], [0.57, 5.94, 11.65], [3.28, 7.93, 12.66], [0.59, 9.92, 13.69], [2.83, 5.95, 15.51], [1.05, 7.93, 16.53], [2.83, 9.92, 17.56], [0.59, 5.95, 19.37], [3.28, 7.93, 20.4], [0.59, 9.92, 21.43], [2.83, 5.95, 23.24], [1.05, 7.93, 24.27], [2.81, 9.93, 25.29], [0.6, 5.99, 27.1], [3.27, 7.94, 28.17], [0.55, 9.92, 29.15], [2.12, 11.56, 52.74], [0.22, 9.58, 52.42], [2.45, 11.56, 50.01], [4.32, 9.58, 49.69], [0.76, 11.55, 46.92], [2.62, 9.58, 46.55], [0.39, 11.57, 44.16], [3.0, 9.57, 43.8], [2.01, 11.56, 41.07], [0.16, 9.57, 40.71], [2.39, 11.55, 38.32], [4.24, 9.58, 37.96], [0.71, 11.56, 35.24], [2.58, 9.57, 34.85], [0.35, 11.57, 32.52], [2.92, 9.6, 32.13], [2.12, 3.63, 52.74], [0.22, 1.64, 52.42], [2.45, 3.63, 50.01], [4.32, 1.64, 49.69], [0.76, 3.62, 46.92], [2.62, 1.65, 46.55], [0.39, 3.63, 44.16], [3.0, 1.64, 43.8], [2.01, 3.63, 41.07], [0.16, 1.64, 40.71], [2.39, 3.62, 38.32], [4.24, 1.65, 37.96], [0.72, 3.64, 35.26], [2.58, 1.64, 34.89], [0.33, 3.6, 32.54], [2.88, 1.63, 32.17], [2.12, 7.59, 52.74], [0.22, 5.61, 52.42], [2.45, 7.6, 50.01], [4.32, 5.61, 49.69], [0.76, 7.59, 46.92], [2.62, 5.62, 46.55], [0.39, 7.6, 44.16], [3.0, 5.6, 43.8], [2.01, 7.59, 41.07], [0.16, 5.6, 40.71], [2.39, 7.59, 38.32], [4.24, 5.61, 37.96], [0.69, 7.58, 35.12], [2.58, 5.61, 34.78], [0.35, 7.59, 32.35], [2.92, 5.59, 32.05]], "largest_force_eV_per_A": 0.042}, "run_times": ["structure search with the learned potential PET-MAD and D3 (84 atoms): 91 s on 16 vCPUs (AMD EPYC).", "r²SCAN+rVV10 potentials and edges of a bulk crystal in our DFT code, 2 runs (3 to 8 atoms): 4 to 18 s each on 16 vCPUs (AMD EPYC).", "HSE06 band edges of a bulk crystal in our DFT code, 2 runs (3 to 8 atoms): 7 to 15 s each on 16 vCPUs (AMD EPYC).", "r²SCAN+rVV10 relaxation of a slab in our DFT code, 3 runs (36 to 84 atoms): 48 to 163 s each on 16 vCPUs (AMD EPYC).", "r²SCAN+rVV10 single point of a slab in our DFT code, 3 runs (36 to 84 atoms): 19 to 131 s each on 16 vCPUs (AMD EPYC)."]}